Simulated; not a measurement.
{"property": "local vibrational modes of a defect", "host": "4H-SiC", "formula": "SiC", "defect": "a vacancy of Si paired with an interstitial H", "symbol": "v_Si–H_i", "charge": "-3", "space_group_of_the_host": "P6_3mc", "series": ["Local modes of an interstitial H paired with another defect, in 4H-SiC", "Local modes of v_Si–H_i in 4H-SiC, by charge", "Local modes of v_Si–H_i(-3) across hosts"], "method": "Every value is calculated by DFT, and not measured, in the plane-wave PAW program VASP 6.6.1, and is in the meta-GGA r²SCAN unless it's under another method's name. The cell has 96 sites, on the lattice of r²SCAN in our DFT code, with one mean-value k-point, a cutoff of 500 eV and the PAW files C_GW_new, H_GW and Si. Its charge has a uniform background, and its forces no correction for that. Each run began with a rough one in PBEsol, from neutral atoms, whose mismatch in charge can set off a BRMIX warning there. The form and spin that it starts from were the lowest at this charge in HSE06, in a search of many sites, shapes and spins in our DFT code, on an earlier build, in which this charge is stable for some Fermi levels. That leaves out states whose carrier spreads into the host's bands. Such a search misses a lower form in about 4% of cases. r²SCAN relaxed that start, and moved the light atom (H#1) by ±0.02 Å along three axes. The other force constants began as the perfect supercell's in r²SCAN, with guessed springs for new bonds. Those that a local mode needs were then calculated, by further moves along it, until at least 95% of it lay along calculated moves. That analysis is by our own code. To compare methods, the screened hybrid HSE06 and the GGAs PBEsol and RPBE were each set to relax the defect in that cell, and to move it there along the highest of those modes, up to three (only the highest of a degenerate set), allowing for a small change in their shape. All keep that one lattice. Each method's own would change its values. A stretch's anharmonic levels solve Schrödinger's equation on r²SCAN's curve along that mode alone. That leaves out its coupling to bends, rotation and the neighbours' own motion, which matters most for H between two atoms or in a strong hydrogen bond. There is no dispersion term, spin–orbit coupling, temperature or zero-point expansion of the lattice.", "lab_check": "For modes of H, r²SCAN passed a check against 43 measured lines, mostly stretches, in Si, Ge, III–V and II–VI compounds and oxides. Taking the anharmonic fundamental where one is given, it was 3.3% off on average and 12% at worst, and its changes between defects in one host were 15% off, with the right sign in all 61 that were over 3%. Ten of those stretches have only a harmonic value, which was 5% too high on average. With the same anharmonic shifts, HSE06 was about 4% off (mostly too high), PBEsol 6% (mostly too low) and RPBE 3%. Over both H and heavier atoms, 45 isotope shifts were 4.6% off. Most of the measured lines were read in abstracts, reviews and tables, and no mode in a gap of the host's bands was among them.", "known_error": "In 95 defects in oxides, nitrides and other crystals with wide gaps, a cell of about twice this size changed local modes by 0.5% on average and 2.6% at most, but for one that relaxed otherwise. A 2×2×2 k-mesh changed those of about 120 defects by 0.2% on average and 3% at most. Harder PAW files at 950 eV changed 115 defects' modes by 0.5% on average and 7% at most. Moving every atom changed three defects' by at most 0.2%. A mode near a band's edge can count as local in one cell and not in another, and one can be missed if it's weakly localised, above all in a gap, or if it lies mostly on a displaced neighbour. Under 1,000 cm⁻¹ HSE06's values, which come from its forces, are now and then rough. ", "definitions": "A local mode here lies outside the perfect crystal's phonon bands (over 1% above their top, or in a gap and 2.5% clear of them), and has at least 30% of its kinetic energy on the light atoms and their neighbours. The defect's other atoms may have modes of their own, which are given apart, and only where they were calculated and lie over 2% above the bands. The point group is that of the atoms within about 3 Å of the defect, to 0.05 Å. Modes that it makes degenerate are given as one, at their mean, since the cell's shape and its k-points can split them, and can lower the point group too. Wavenumbers are harmonic unless they're called anharmonic, and are for each element's commonest isotope. Whether a mode shows in infrared absorption or Raman scattering isn't calculated. A light atom's force constants and own wavenumbers are with every other atom held, along its three principal axes, and aren't lines of a spectrum. Its quartiles are those of the wavenumbers among which its kinetic energy along that axis is shared once all atoms move. Inside the host's bands these are rough, since they rest mostly on the perfect crystal's force constants, and are no sharp lines. A small v is a vacancy.", "notes": ["The partly guessed force constants suggest a further mode above the host's bands, on the defect's other atoms. It wasn't calculated, and may be false."], "structure_in_r²SCAN": {"shape": "One H lies between the sites, with 1 C at 1.10 Å. A 4-fold site of Si is empty, 0.87 Å from the H.", "point_group": "Cs", "atoms_Å": {"H#1": "0.000 0.000 0.000", "C#2": "0.002 -1.038 -0.372"}, "largest_force_left_eV/Å": 0.002}, "electrons_in_r²SCAN": {"net_spin_μB": 0, "least_gap_within_one_spin_at_the_k_point_eV": 1.73, "energies_of_other_net_spins_above_it_unrelaxed_eV": {"2 μB": 1.82}}, "top_of_the_host's_phonon_bands_in_r²SCAN": "956 cm⁻¹, from the force constants of a perfect cell of 160 sites. Those lack the long-range field of the longest longitudinal optical waves, which may lie higher, or in a gap. Without that field a gap among the optical bands can also close, and a mode in it then isn't listed.", "local_modes": [{"r²SCAN_wavenumber_cm⁻¹": 2933, "degeneracy": 1, "lies": "207% above the host's phonon bands", "motion": "It mainly stretches C#2–H#1.", "shares_of_its_kinetic_energy": {"H#1": 0.93, "C#2": 0.07}, "moves_for_a_longest_of_1": {"H#1": "0.00 0.94 0.33", "C#2": "0.00 -0.08 -0.03"}, "changes_of_bonds_with_those_moves": {"H#1–C#2": 1.08}, "direction_of_H#1's_move": "71° from the c axis", "isotopes_in_r²SCAN": [{"change": "D in place of H at H#1", "wavenumber_cm⁻¹": 2151, "shift_cm⁻¹": -781.5, "ratio_of_H's_to_D's": 1.363}, {"change": "¹³C in place of ¹²C at C#2", "wavenumber_cm⁻¹": 2925, "shift_cm⁻¹": -8.2}], "anharmonic_in_r²SCAN": {"fundamental_cm⁻¹": 2777, "change_from_the_harmonic_%": -5.3, "first_overtone_cm⁻¹": 5390, "fundamental_with_D_cm⁻¹": 2068, "ratio_of_H's_to_D's": 1.343, "change_in_C#2–H#1_in_Å_and_energy_in_eV": ["-0.283 2.191", "-0.142 0.395", "0.000 0.000", "0.142 0.222", "0.283 0.674", "0.425 1.157", "0.566 1.572"]}, "by_method_cm⁻¹": {"r²SCAN": 2933, "HSE06": 2947, "PBEsol": 2789, "RPBE": 2889}, "methods'_range_as_%_of_their_mean": 5.5}, {"r²SCAN_wavenumber_cm⁻¹": 1033, "degeneracy": 1, "lies": "8% above the host's phonon bands", "motion": "H#1 moves across its bond to C#2: a bend, or wag.", "shares_of_its_kinetic_energy": {"H#1": 0.66, "C#2": 0.22}, "moves_for_a_longest_of_1": {"H#1": "-0.15 -0.33 0.93", "C#2": "0.03 0.05 -0.16"}, "direction_of_H#1's_move": "21° from the c axis", "isotopes_in_r²SCAN": [{"change": "D in place of H at H#1", "no_value": "It then mixes with other modes, or no longer counts as local."}, {"change": "¹³C in place of ¹²C at C#2", "wavenumber_cm⁻¹": 1025, "shift_cm⁻¹": -8.1}], "by_method_cm⁻¹": {"r²SCAN": 1033, "HSE06": 1040, "PBEsol": 983, "RPBE": 1001}, "methods'_range_as_%_of_their_mean": 5.7}, {"r²SCAN_wavenumber_cm⁻¹": 1025, "degeneracy": 1, "lies": "7% above the host's phonon bands", "motion": "H#1 moves across its bond to C#2: a bend, or wag.", "shares_of_its_kinetic_energy": {"H#1": 0.55, "C#2": 0.22}, "moves_for_a_longest_of_1": {"H#1": "-0.99 0.05 -0.13", "C#2": "0.18 -0.01 0.02"}, "direction_of_H#1's_move": "83° from the c axis", "isotopes_in_r²SCAN": [{"change": "D in place of H at H#1", "no_value": "It then mixes with other modes, or no longer counts as local."}, {"change": "¹³C in place of ¹²C at C#2", "wavenumber_cm⁻¹": 1017, "shift_cm⁻¹": -8.1}], "by_method_cm⁻¹": {"r²SCAN": 1025, "HSE06": 1029, "PBEsol": 975, "RPBE": 991}, "methods'_range_as_%_of_their_mean": 5.4}], "light_atoms_in_r²SCAN": [{"atom": "H#1", "neighbours_Å": {"C#2": 1.103}, "principal_axes": [{"axis": "0.00 0.94 0.33", "force_constant_eV/Å²": 29.6, "own_wavenumber_cm⁻¹": 2828, "quartiles_cm⁻¹": [2930, 2930, 2930]}, {"axis": "0.17 0.33 -0.93", "force_constant_eV/Å²": 3.4, "own_wavenumber_cm⁻¹": 958, "quartiles_cm⁻¹": [840, 1030, 1030]}, {"axis": "0.99 -0.06 0.16", "force_constant_eV/Å²": 3.31, "own_wavenumber_cm⁻¹": 945, "quartiles_cm⁻¹": [830, 1030, 1030]}], "harmonic_zero_point_energy_saved_by_D_meV": 84}], "bonds_by_method_Å": {"H#1–C#2": {"r²SCAN": 1.103, "HSE06": 1.104, "PBEsol": 1.12, "RPBE": 1.107}}, "host_crystal": {"primitive_cell_Å": ["3.0779 0.0000 0.0000", "-1.5390 2.6655 0.0000", "0.0000 0.0000 10.0772"], "supercell_matrices": {"96 sites": [[4, 2, 0], [-2, 2, 0], [1, 2, 1]]}}, "run_times": ["r²SCAN relaxation, force constants and local modes, in VASP, in the small cell (96 atoms): 1,311 s on 16 vCPUs (AMD EPYC).", "HSE06 relaxation and displacements, in VASP, in the small cell (96 atoms): 870 s on 32 vCPUs (Intel Xeon).", "PBEsol relaxation and displacements, in VASP, in the small cell (96 atoms): 302 s on 16 vCPUs (AMD EPYC).", "RPBE relaxation and displacements, in VASP, in the small cell (96 atoms): 701 s on 16 vCPUs (Intel Xeon).", "r²SCAN single point at another spin, in VASP, in the small cell (96 atoms): 251 s on 16 vCPUs (AMD EPYC)."]}